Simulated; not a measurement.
{"material": "Immm Sr₂PdO₃(001) on Fm-3m TmN(100)", "family": "junctions of semiconductors and insulators", "design": {"substrate": "TmN", "film": "Sr2PdO3", "fit": 1}, "method": "One abrupt interface between two stoichiometric slabs in vacuum, at 0 K, with the film strained to the substrate. Indices are on the axes of each space group's standard setting. Each crystal was relaxed beforehand in r²SCAN+rVV10 in VASP. The learned potential PET-MAD ranked its faces and endings, and with D3 chose the arrangement, and but for magnetic metals and some other magnets set the film's thinning and inner displacements and each slab's far face, which DFT holds as they are. r²SCAN+rVV10 in our DFT code (PAW, 480 eV, dipole correction) relaxed up to 6 Å on each side of the interface, and the same atoms of each slab alone, for up to three pairs of endings. The values are those of the pair with the highest work of separation less the cost of its two cuts, which is the potential's less what the bare slabs gain in DFT. Band edges are those of the unstrained bulk crystals in HSE06, plus any spin–orbit shift from r²SCAN in VASP, lined up by the atoms' potentials in each slab's middle, and followed to the interface along any field there.", "check_against_measurements": {"summary": "The valence offsets were compared with published measurements on 103 pairs, whatever face was measured, and the conduction offsets on 40, many of them derived from measured gaps. They were 0.91 and 0.93 eV off (root mean square). Half of the valence offsets were within 0.38 eV, but 19 missed by over 1 eV, and the worst by 3.9 eV. Sorted afterwards, those with a face that is said to be made neutral by a partly filled plane, or with a warning of a field, did no better than predicting no change, and those with a gap of over 6 eV were about 1.2 eV off. The work and the dipole are unchecked. About a fifth of the library was added after this comparison: most of its magnets, ordered alloys and semimetals, every crystal of over 24 atoms, and those with Pr, Nd or a noble gas.", "properties": {"valence offset": {"bar": "missed, with a mean error in a change of 0.92 eV, against a bar of 0.35 and 1.76 for predicting no change", "least_change_taken_as_resolved": "0.95 eV"}, "conduction offset": {"bar": "missed, with a mean error in a change of 0.70 eV, against a bar of 0.35 and 1.42 for predicting no change", "least_change_taken_as_resolved": "0.95 eV"}}}, "known_limit": "Where our DFT code holds a lanthanide's 4f shell in the core, it uses pslibrary's PAW files with an added f projector. That projector was set by agreement with VASP, so a repeat in VASP isn't wholly independent. Our DFT code often warns that a k-mesh, which is shifted off Γ, lacks the crystal's symmetry. For 107 bulk crystals with that warning, the HSE06 gaps were within 0.1 eV of VASP's. Its effect on the slabs is untested.", "warnings": ["The 4f electrons of Tm are held in the core, as for a trivalent atom, by pslibrary's PAW files with an added f projector that was set by agreement with VASP.", "Nothing tests how far the two crystals would react in time, or whether this interface could be grown. Other faces, endings or oxygen contents can give very different values."], "caution": "Some of these results are doubtful; see the notes after them.", "substrate": {"formula": "TmN", "space_group": "Fm-3m", "lattice_lengths_A": [4.776, 4.776, 4.776], "face": "(100)", "cells_in_the_ending": 1, "outer_planes_before_relaxing": "TmN, TmN at 2.4 Å", "on_the_relaxed_bare_face": "each element's outermost atom lies at a depth of 0.0 Å for Tm and 0.0 Å for N", "hse06_gap_eV": 0.94, "r2scan_rvv10_gap_without_spin_orbit_coupling_eV": 0.48, "spin_orbit_coupling_included": true, "bare_ionisation_energy_eV": 3.99, "bare_electron_affinity_eV": 3.06}, "film": {"formula": "Sr2PdO3", "space_group": "Immm", "lattice_lengths_A": [3.518, 3.992, 12.779], "face": "(001)", "cells_in_the_ending": 1, "outer_planes_before_relaxing": "SrO, PdO at 2.0 Å", "on_the_relaxed_bare_face": "each element's outermost atom lies at a depth of 0.0 Å for O, 0.2 Å for Sr and 2.0 Å for Pd", "note": "The lattice lengths are the unstrained crystal's, and the bare levels the strained film's.", "hse06_gap_eV": 2.03, "r2scan_rvv10_gap_without_spin_orbit_coupling_eV": 0.57, "spin_orbit_coupling_included": true, "bare_ionisation_energy_eV": 3.77, "bare_electron_affinity_eV": 1.74}, "fit": "5 cells of Sr₂PdO₃(001) on 6 of TmN(100), with [100] along [011], in 68.4 Å² and 240 atoms; the film is strained by +1.5% and −4.0% in the plane and +0.7% along its normal", "values": {"valence_offset_eV": -1.16, "conduction_offset_eV": -0.07, "work_of_separation_J_per_m2": 1.34, "shortest_distance_across_A": 2.28, "interface_dipole_eV": -1.38, "alignment": "between types I and II, as the two conduction edges are nearly level"}, "standard_errors": {"valence_offset_eV": 0.2, "conduction_offset_eV": 0.2, "interface_dipole_eV": 0.2}, "definitions": {"valence_offset_eV": "The film's valence edge less the substrate's.", "conduction_offset_eV": "The film's conduction edge less the substrate's.", "work_of_separation_J_per_m2": "The energy to part the interface into two relaxed slabs, with the film still strained.", "shortest_distance_across_A": "The shortest distance between an atom of the substrate and one of the film.", "interface_dipole_eV": "How far joining raises the film's levels against the substrate's, from where a common vacuum level puts them.", "standard_errors": "Rough allowances for tied endings, a field in a slab, charge in r²SCAN's bands or a semimetal's gap on the k-mesh. They aren't statistical, and leave out the method's own error."}, "search": ["the learned potential PET-MAD, with D3's dispersion, relaxed 32 placings, and has a work of separation of 1.51 J/m² for this one", "TmN ends, before relaxing and in one cell of its face, in TmN, TmN at 2.4 Å", "Sr₂PdO₃ ends, before relaxing and in one cell of its face, in SrO, PdO at 2.0 Å", "the potential has no spin, and was given Y in place of Tm"], "other_endings": [], "bonding": "shortest distance across 2.28 Å (O–Tm, the film's atom first); contacts within 1.17 times their covalent radii and 0.7 Å of both atoms' shortest: O–Tm 7.3 per nm² at 2.28–2.49 Å, Sr–N 5.8 per nm² at 2.65–2.75 Å, Sr–Tm 2.9 per nm² at 3.29 Å", "structure": {"cell_A": [[3.377, 0.0, 0.0], [0.0, 20.265, 0.0], [0.0, 0.0, 61.44]], "symbols": "Tm N Tm N Tm N Tm N Tm N Tm N Tm N Tm N Tm N Tm N Tm N Tm N Tm N Tm N Tm N Tm N Tm N Tm N Tm N Tm N Tm N Tm N Tm N Tm N Tm N Tm N Tm N Tm N Tm N Tm N Tm N Tm N Tm N Tm N Tm N Tm N Tm N Tm N Tm N Tm N Tm N Tm N Tm N Tm N Tm N Tm N Tm N Tm N Tm N Tm N Tm N Tm N Tm N Tm N Tm N Tm N Tm N Tm N Tm N Tm N O Sr Pd O Sr O O Sr Pd O Sr O O Sr Pd O Sr O O Sr Pd O Sr O O Sr Pd O Sr O O Sr Pd O Sr O O Sr Pd O Sr O O Sr Pd O Sr O O Sr Pd O Sr O O Sr Pd O Sr O O Sr Pd O Sr O O Sr Pd O Sr O O Sr Pd O Sr O O Sr Pd O Sr O O Sr Pd O Sr O O Sr Pd O Sr O O Sr Pd O Sr O O Sr Pd O Sr O O Sr Pd O Sr O O Sr Pd O Sr O", "substrate_atoms": 120, "positions_from_the_learned_potential_A": [[1.69, 1.69, 6.89], [3.37, 20.26, 6.94], [0.0, 20.26, 9.31], [1.69, 1.69, 9.29], [1.69, 1.69, 11.8], [0.0, 0.0, 11.8], [0.0, 0.0, 14.19], [1.69, 1.69, 14.19], [1.69, 1.69, 16.58], [0.0, 0.0, 16.58], [0.0, 0.0, 18.96], [1.69, 1.69, 18.96], [1.69, 1.69, 21.35], [0.0, 0.0, 21.35], [0.0, 0.0, 23.74], [1.69, 1.69, 23.74], [1.69, 1.71, 26.38], [3.38, 0.0, 26.33], [0.0, 20.26, 28.91], [1.68, 1.77, 28.78], [1.69, 5.06, 6.89], [3.37, 3.38, 6.94], [0.0, 3.38, 9.31], [1.69, 5.07, 9.29], [1.69, 5.07, 11.8], [-0.0, 3.38, 11.8], [-0.0, 3.38, 14.19], [1.69, 5.07, 14.19], [1.69, 5.07, 16.58], [-0.0, 3.38, 16.58], [-0.0, 3.38, 18.96], [1.69, 5.07, 18.96], [1.69, 5.07, 21.35], [-0.0, 3.38, 21.35], [-0.0, 3.38, 23.74], [1.69, 5.07, 23.74], [1.69, 5.09, 26.31], [3.38, 3.41, 26.29], [0.0, 3.55, 28.89], [1.69, 5.27, 28.7], [1.69, 8.44, 6.89], [3.37, 6.75, 6.94], [0.0, 6.75, 9.31], [1.69, 8.44, 9.29], [1.69, 8.44, 11.8], [-0.0, 6.76, 11.8], [-0.0, 6.76, 14.19], [1.69, 8.44, 14.19], [1.69, 8.44, 16.58], [-0.0, 6.76, 16.58], [-0.0, 6.76, 18.96], [1.69, 8.44, 18.96], [1.69, 8.44, 21.35], [-0.0, 6.76, 21.35], [-0.0, 6.76, 23.74], [1.69, 8.44, 23.74], [1.69, 8.4, 26.13], [3.38, 6.77, 26.17], [0.0, 6.98, 28.78], [1.69, 8.56, 28.42], [1.69, 11.82, 6.89], [3.37, 10.13, 6.94], [0.0, 10.13, 9.31], [1.69, 11.82, 9.29], [1.69, 11.82, 11.8], [-0.0, 10.13, 11.8], [-0.0, 10.13, 14.19], [1.69, 11.82, 14.19], [1.69, 11.82, 16.58], [-0.0, 10.13, 16.58], [-0.0, 10.13, 18.96], [1.69, 11.82, 18.96], [1.69, 11.82, 21.35], [-0.0, 10.13, 21.35], [-0.0, 10.13, 23.74], [1.69, 11.82, 23.74], [1.69, 11.86, 26.13], [3.37, 10.13, 26.09], [3.38, 10.14, 28.33], [1.69, 11.71, 28.41], [1.69, 15.2, 6.89], [3.37, 13.51, 6.94], [0.0, 13.51, 9.31], [1.69, 15.2, 9.29], [1.69, 15.2, 11.8], [-0.0, 13.51, 11.8], [-0.0, 13.51, 14.19], [1.69, 15.2, 14.19], [1.69, 15.2, 16.58], [-0.0, 13.51, 16.58], [-0.0, 13.51, 18.96], [1.69, 15.2, 18.96], [1.69, 15.2, 21.35], [-0.0, 13.51, 21.35], [-0.0, 13.51, 23.74], [1.69, 15.2, 23.74], [1.69, 15.18, 26.31], [3.38, 13.49, 26.17], [0.0, 13.29, 28.77], [1.68, 15.0, 28.69], [1.69, 18.57, 6.89], [3.37, 16.89, 6.94], [0.0, 16.89, 9.31], [1.69, 18.58, 9.29], [1.69, 18.58, 11.8], [3.38, 16.89, 11.8], [3.38, 16.89, 14.19], [1.69, 18.58, 14.19], [1.69, 18.58, 16.58], [3.38, 16.89, 16.58], [3.38, 16.89, 18.96], [1.69, 18.58, 18.96], [1.69, 18.58, 21.35], [3.38, 16.89, 21.35], [3.38, 16.89, 23.74], [1.69, 18.58, 23.74], [1.69, 18.56, 26.38], [3.38, 16.86, 26.28], [0.0, 16.71, 28.89], [1.68, 18.49, 28.78], [1.69, 10.12, 54.55], [3.37, 12.15, 54.43], [1.69, 10.12, 52.52], [1.68, 8.1, 52.58], [3.37, 8.1, 50.63], [1.69, 10.12, 50.47], [3.38, 8.1, 48.16], [1.69, 10.12, 48.0], [0.0, 8.1, 46.1], [3.38, 10.12, 46.11], [1.69, 10.12, 44.21], [3.38, 8.1, 44.05], [1.69, 10.12, 41.72], [3.38, 12.15, 41.57], [1.69, 10.12, 39.67], [1.69, 8.1, 39.67], [3.38, 8.1, 37.77], [1.69, 10.12, 37.61], [3.37, 12.08, 35.19], [1.68, 10.12, 35.04], [3.37, 12.19, 33.12], [0.0, 10.12, 32.93], [1.69, 10.12, 31.23], [3.37, 12.44, 31.03], [1.69, 6.07, 54.55], [3.37, 8.09, 54.43], [1.69, 6.07, 52.52], [1.68, 4.04, 52.58], [3.37, 4.04, 50.63], [1.69, 6.07, 50.47], [3.38, 4.04, 48.16], [1.69, 6.07, 48.0], [0.0, 4.04, 46.1], [3.38, 6.07, 46.11], [1.69, 6.07, 44.21], [3.38, 4.04, 44.05], [1.69, 6.07, 41.72], [3.38, 8.1, 41.57], [1.69, 6.07, 39.67], [1.69, 4.04, 39.67], [3.38, 4.04, 37.77], [1.69, 6.07, 37.61], [3.37, 8.16, 35.19], [1.69, 6.1, 35.16], [3.37, 8.05, 33.12], [0.02, 6.03, 33.31], [1.69, 5.83, 31.47], [3.37, 7.8, 31.03], [1.69, 2.02, 54.55], [3.37, 4.04, 54.43], [1.69, 2.02, 52.52], [1.68, 20.26, 52.58], [3.37, 20.26, 50.63], [1.69, 2.02, 50.47], [3.38, 20.26, 48.16], [1.69, 2.02, 48.0], [0.0, 20.26, 46.1], [3.38, 2.02, 46.11], [1.69, 2.02, 44.21], [3.38, 20.26, 44.05], [1.69, 2.02, 41.72], [3.38, 4.04, 41.57], [1.69, 2.02, 39.67], [1.69, 20.26, 39.67], [3.38, 20.26, 37.77], [1.69, 2.02, 37.61], [3.37, 4.06, 35.3], [1.71, 2.02, 35.21], [3.36, 3.99, 33.27], [0.05, 1.99, 33.37], [1.7, 1.92, 31.5], [3.37, 3.86, 31.17], [1.69, 18.23, 54.55], [3.37, 20.25, 54.43], [1.69, 18.23, 52.52], [1.68, 16.2, 52.58], [3.37, 16.2, 50.63], [1.69, 18.23, 50.47], [3.38, 16.2, 48.16], [1.69, 18.23, 48.0], [0.0, 16.2, 46.1], [3.38, 18.23, 46.11], [1.69, 18.23, 44.21], [3.38, 16.2, 44.05], [1.69, 18.23, 41.72], [3.38, 20.26, 41.57], [1.69, 18.23, 39.67], [1.69, 16.2, 39.67], [3.38, 16.2, 37.77], [1.69, 18.23, 37.61], [3.37, 20.26, 35.32], [1.7, 18.22, 35.21], [3.36, 20.26, 33.3], [0.04, 18.25, 33.37], [1.7, 18.33, 31.5], [3.38, 20.26, 31.2], [1.69, 14.18, 54.55], [3.37, 16.2, 54.43], [1.69, 14.18, 52.52], [1.68, 12.15, 52.58], [3.37, 12.15, 50.63], [1.69, 14.18, 50.47], [3.38, 12.15, 48.16], [1.69, 14.18, 48.0], [0.0, 12.15, 46.1], [3.38, 14.18, 46.11], [1.69, 14.18, 44.21], [3.38, 12.15, 44.05], [1.69, 14.18, 41.72], [3.38, 16.2, 41.57], [1.69, 14.18, 39.67], [1.69, 12.15, 39.67], [3.38, 12.15, 37.77], [1.69, 14.18, 37.61], [3.37, 16.19, 35.3], [1.69, 14.15, 35.16], [3.36, 16.25, 33.27], [0.01, 14.22, 33.3], [1.69, 14.41, 31.47], [3.37, 16.39, 31.17]], "relaxed_positions_A": [[1.69, 1.69, 6.89], [3.37, 20.26, 6.94], [0.0, 20.26, 9.31], [1.69, 1.69, 9.29], [1.69, 1.69, 11.8], [0.0, 0.0, 11.8], [0.0, 0.0, 14.19], [1.69, 1.69, 14.19], [1.69, 1.69, 16.58], [0.0, 0.0, 16.58], [0.0, 0.0, 18.96], [1.69, 1.69, 18.96], [1.69, 1.69, 21.35], [0.0, 0.0, 21.35], [0.0, 0.0, 23.74], [1.69, 1.69, 23.74], [1.69, 1.71, 26.26], [3.38, -0.0, 26.24], [0.0, 20.26, 28.69], [1.69, 1.77, 28.61], [1.69, 5.06, 6.89], [3.37, 3.38, 6.94], [0.0, 3.38, 9.31], [1.69, 5.07, 9.29], [1.69, 5.07, 11.8], [0.0, 3.38, 11.8], [0.0, 3.38, 14.19], [1.69, 5.07, 14.19], [1.69, 5.07, 16.58], [0.0, 3.38, 16.58], [0.0, 3.38, 18.96], [1.69, 5.07, 18.96], [1.69, 5.07, 21.35], [0.0, 3.38, 21.35], [0.0, 3.38, 23.74], [1.69, 5.07, 23.74], [1.69, 5.09, 26.19], [3.38, 3.42, 26.2], [0.0, 3.55, 28.67], [1.69, 5.26, 28.53], [1.69, 8.44, 6.89], [3.37, 6.75, 6.94], [0.0, 6.75, 9.31], [1.69, 8.44, 9.29], [1.69, 8.44, 11.8], [0.0, 6.76, 11.8], [0.0, 6.76, 14.19], [1.69, 8.44, 14.19], [1.69, 8.44, 16.58], [0.0, 6.76, 16.58], [0.0, 6.76, 18.96], [1.69, 8.44, 18.96], [1.69, 8.44, 21.35], [0.0, 6.76, 21.35], [0.0, 6.76, 23.74], [1.69, 8.44, 23.74], [1.69, 8.41, 26.04], [3.38, 6.79, 26.11], [0.0, 6.98, 28.53], [1.69, 8.57, 28.3], [1.69, 11.82, 6.89], [3.37, 10.13, 6.94], [0.0, 10.13, 9.31], [1.69, 11.82, 9.29], [1.69, 11.82, 11.8], [0.0, 10.13, 11.8], [0.0, 10.13, 14.19], [1.69, 11.82, 14.19], [1.69, 11.82, 16.58], [0.0, 10.13, 16.58], [0.0, 10.13, 18.96], [1.69, 11.82, 18.96], [1.69, 11.82, 21.35], [0.0, 10.13, 21.35], [0.0, 10.13, 23.74], [1.69, 11.82, 23.74], [1.69, 11.86, 26.04], [3.38, 10.13, 26.02], [3.38, 10.13, 28.19], [1.69, 11.7, 28.29], [1.69, 15.2, 6.89], [3.37, 13.51, 6.94], [0.0, 13.51, 9.31], [1.69, 15.2, 9.29], [1.69, 15.2, 11.8], [0.0, 13.51, 11.8], [0.0, 13.51, 14.19], [1.69, 15.2, 14.19], [1.69, 15.2, 16.58], [0.0, 13.51, 16.58], [0.0, 13.51, 18.96], [1.69, 15.2, 18.96], [1.69, 15.2, 21.35], [0.0, 13.51, 21.35], [0.0, 13.51, 23.74], [1.69, 15.2, 23.74], [1.69, 15.18, 26.19], [3.38, 13.48, 26.11], [0.0, 13.29, 28.52], [1.69, 15.0, 28.53], [1.69, 18.57, 6.89], [3.37, 16.89, 6.94], [0.0, 16.89, 9.31], [1.69, 18.58, 9.29], [1.69, 18.58, 11.8], [3.38, 16.89, 11.8], [3.38, 16.89, 14.19], [1.69, 18.58, 14.19], [1.69, 18.58, 16.58], [3.38, 16.89, 16.58], [3.38, 16.89, 18.96], [1.69, 18.58, 18.96], [1.69, 18.58, 21.35], [3.38, 16.89, 21.35], [3.38, 16.89, 23.74], [1.69, 18.58, 23.74], [1.69, 18.56, 26.26], [3.38, 16.85, 26.2], [0.0, 16.71, 28.67], [1.69, 18.49, 28.61], [1.69, 10.12, 54.33], [3.37, 12.15, 54.2], [1.69, 10.12, 52.29], [1.68, 8.1, 52.36], [3.37, 8.1, 50.41], [1.69, 10.12, 50.24], [3.38, 8.1, 47.93], [1.69, 10.12, 47.78], [0.0, 8.1, 45.88], [3.38, 10.12, 45.88], [1.69, 10.12, 43.98], [3.38, 8.1, 43.83], [1.69, 10.12, 41.49], [3.38, 12.15, 41.34], [1.69, 10.12, 39.44], [1.69, 8.1, 39.44], [3.38, 8.1, 37.54], [1.69, 10.12, 37.39], [3.38, 12.1, 35.0], [1.69, 10.12, 34.82], [3.39, 12.2, 32.92], [-0.0, 10.12, 32.76], [1.69, 10.13, 31.01], [3.38, 12.41, 30.85], [1.69, 6.07, 54.33], [3.37, 8.1, 54.2], [1.69, 6.07, 52.29], [1.68, 4.04, 52.36], [3.37, 4.04, 50.41], [1.69, 6.07, 50.24], [3.38, 4.04, 47.93], [1.69, 6.07, 47.78], [0.0, 4.05, 45.88], [3.38, 6.07, 45.88], [1.69, 6.07, 43.98], [3.38, 4.05, 43.83], [1.69, 6.07, 41.49], [3.38, 8.1, 41.34], [1.69, 6.07, 39.44], [1.69, 4.04, 39.44], [3.38, 4.04, 37.54], [1.69, 6.07, 37.39], [3.38, 8.15, 35.0], [1.68, 6.1, 34.92], [3.39, 8.05, 32.91], [-0.02, 6.02, 33.08], [1.69, 5.85, 31.21], [3.38, 7.83, 30.85], [1.69, 2.02, 54.33], [3.37, 4.04, 54.2], [1.69, 2.02, 52.29], [1.68, 20.26, 52.36], [3.37, 20.26, 50.41], [1.69, 2.02, 50.24], [3.38, 20.26, 47.93], [1.69, 2.02, 47.78], [0.0, 20.26, 45.88], [3.38, 2.02, 45.88], [1.69, 2.02, 43.98], [3.38, 20.26, 43.83], [1.69, 2.02, 41.49], [3.38, 4.04, 41.34], [1.69, 2.02, 39.44], [1.69, 20.26, 39.44], [3.38, 20.26, 37.54], [1.69, 2.02, 37.39], [3.38, 4.06, 35.08], [1.68, 2.02, 34.98], [3.4, 3.99, 33.05], [-0.04, 1.99, 33.15], [1.68, 1.92, 31.25], [3.38, 3.86, 30.94], [1.69, 18.23, 54.33], [3.37, 20.25, 54.2], [1.69, 18.23, 52.29], [1.68, 16.2, 52.36], [3.37, 16.2, 50.41], [1.69, 18.23, 50.24], [3.38, 16.2, 47.93], [1.69, 18.23, 47.78], [0.0, 16.2, 45.88], [3.38, 18.23, 45.88], [1.69, 18.23, 43.98], [3.38, 16.2, 43.83], [1.69, 18.23, 41.49], [3.38, 20.26, 41.34], [1.69, 18.23, 39.44], [1.69, 16.2, 39.44], [3.38, 16.2, 37.54], [1.69, 18.23, 37.39], [3.39, 20.26, 35.11], [1.68, 18.22, 34.97], [3.4, 20.26, 33.08], [-0.04, 18.26, 33.15], [1.68, 18.33, 31.25], [3.38, 20.26, 30.97], [1.69, 14.18, 54.33], [3.37, 16.2, 54.2], [1.69, 14.18, 52.29], [1.68, 12.15, 52.36], [3.37, 12.15, 50.41], [1.69, 14.18, 50.24], [3.38, 12.15, 47.93], [1.69, 14.18, 47.78], [0.0, 12.15, 45.88], [3.38, 14.18, 45.88], [1.69, 14.18, 43.98], [3.38, 12.15, 43.83], [1.69, 14.18, 41.49], [3.38, 16.2, 41.34], [1.69, 14.18, 39.44], [1.69, 12.15, 39.44], [3.38, 12.15, 37.54], [1.69, 14.18, 37.39], [3.38, 16.19, 35.08], [1.68, 14.14, 34.92], [3.39, 16.26, 33.04], [-0.02, 14.23, 33.07], [1.69, 14.4, 31.21], [3.38, 16.4, 30.94]], "largest_force_eV_per_A": 0.053}, "notes_on_the_results": {"warnings": ["The slab of TmN carries a field, by which its levels are put 0.22 eV higher at the interface than in its middle. The values are less sure for that.", "In r²SCAN's narrower gaps the two crystals' bands overlap, so charge that passes between them may make the offsets too small."]}, "run_times": ["structure search with the learned potential PET-MAD and D3 (240 atoms): 366 s on 16 vCPUs (AMD EPYC).", "r²SCAN+rVV10 potentials and edges of a bulk crystal in our DFT code, 2 runs (2 to 6 atoms): 4 to 5 s each on 16 vCPUs (AMD EPYC).", "HSE06 band edges of a bulk crystal in our DFT code (2 atoms): 7 s on 16 vCPUs (AMD EPYC).", "HSE06 band edges of a bulk crystal in our DFT code (6 atoms): 12 s on 16 vCPUs (AMD EPYC).", "r²SCAN+rVV10 relaxation of a slab in our DFT code (240 atoms): 1,026 s on 60 vCPUs (Intel Xeon).", "r²SCAN+rVV10 single point of a slab in our DFT code (240 atoms): 278 s on 60 vCPUs (Intel Xeon).", "r²SCAN+rVV10 relaxation of a slab in our DFT code, 2 runs (120 atoms): 314 to 548 s each on 16 vCPUs (AMD EPYC, Intel Xeon).", "r²SCAN+rVV10 single point of a slab in our DFT code, 2 runs (120 atoms): 128 to 141 s each on 16 vCPUs (AMD EPYC)."]}